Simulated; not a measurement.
{"material": "P4₂/mnm RuO₂(100) on Pna2₁ CdP₂(100)", "family": "metals on semiconductors and insulators", "design": {"substrate": "CdP2", "film": "RuO2", "fit": 1}, "method": "One abrupt interface between two stoichiometric slabs in vacuum, at 0 K, with the film strained to the substrate. Each crystal was relaxed beforehand in r²SCAN+rVV10 in VASP. The learned potential PET-MAD ranked its faces and endings, and with D3 chose the arrangement, and but for a ferromagnet set the film's thinning and inner displacements and each slab's far face, which DFT holds as they are. r²SCAN+rVV10 in our DFT code (PAW, 480 eV, dipole correction) relaxed up to 6 Å on each side of the interface, and the same atoms of each slab alone, for up to three pairs of endings. The values are those of the pair with the highest work of separation less what its two cuts cost in the potential. Band edges are those of the unstrained bulk crystals in HSE06, plus any spin–orbit shift from r²SCAN in VASP, lined up by the atoms' potentials in each slab's middle, and followed to the interface along any field there.", "check_against_measurements": {"summary": "The barriers were compared with published measurements on 249 pairs, whatever face was measured and with a pair's two barriers related by its measured gap, and were 0.45 eV off for electrons and 0.53 for holes (root mean square), with the largest misses on wide gaps. Their differences between two substrates under one metal beat predicting none, though for electrons only narrowly without the gaps of over 5 eV, but those between two metals on one substrate didn't: they were 0.44 eV off against 0.38, though 70% of those measured at 0.2 eV or more had the right sign. The works were compared with those of 62 pairs, mostly from liquid drops on ceramics or glass and then raised by 28% (the median by which the solid metals' calculated surface energies exceed their liquids' measured surface tensions), and were 0.76 J/m² too high on average, most of all on nitrides, SiC and diamond, and their differences were worse than predicting none (1.04 against 0.54 J/m²). The dipole is unchecked. Where two metals' barriers were calculated to differ by 0.65 eV or more, the measured difference was typically a third of that, so a ranking of metals is the calculation's, and may not hold in real contacts. The 25 electron barriers that were calculated at 0.6 eV or less, with 1.5 eV or more for holes, were 0.5 eV too low on average. About a fifth of the library was added after this comparison: most of its magnets, ordered alloys and semimetals, every crystal of over 24 atoms, and those with Pr, Nd or a noble gas. Eleven electron barriers with those metals, seven of them Cr's, were then 0.77 eV off, or 0.43 without Cr on BN, which was 2.2 eV too low. Three more were stopped unfinished.", "properties": {"electron barrier": {"bar": "missed, with an error in a change of substrate of 0.63 eV, against a bar of 0.40 and 1.31 for predicting no change", "least_change_taken_as_resolved": "0.65 eV"}, "hole barrier": {"bar": "missed, with an error in a change of substrate of 0.80 eV, against a bar of 0.40 and 1.71 for predicting no change", "least_change_taken_as_resolved": "0.8 eV"}}, "failed": {"a barrier's change between two metals on one substrate": "an error of 0.44 eV, against a bar of 0.40 and 0.38 for predicting no change", "work of separation": "an error in a change of 1.04 J/m², against a bar of 0.45 and 0.54 for predicting no change"}}, "known_limit": "Against measurements of liquid metals on crystals with a gap, this method's works of separation did worse than predicting no change. They are those of ideal, clean faces, and can be many times the measured ones, above all on diamond, SiC and nitrides.", "warnings": ["Nothing tests whether the two crystals would react, or whether this interface could be grown. Other faces, endings or oxygen contents can give very different values."], "substrate": {"formula": "CdP2", "space_group": "Pna2_1", "lattice_lengths_A": [9.919, 5.402, 5.17], "face": "(100)", "cells_in_the_ending": 1, "outer_planes_before_relaxing": "Cd, P at 0.3 Å, P₂ at 1.5 Å, P at 2.7 Å", "hse06_gap_eV": 2.12, "spin_orbit_coupling_included": true, "bare_ionisation_energy_eV": 5.06, "bare_electron_affinity_eV": 2.94}, "film": {"formula": "RuO2", "space_group": "P4_2/mnm", "lattice_lengths_A": [4.469, 4.469, 3.11], "face": "(100)", "cells_in_the_ending": 1, "outer_planes_before_relaxing": "O, Ru at 0.9 Å, O at 1.7 Å, O at 2.2 Å", "bare_work_function_eV": 5.78}, "fit": "6 cells of RuO₂(100) on 3 of CdP₂(100), with [01-1] along [010], in 83.8 Å² and 180 atoms; the film is strained by +1.5% and −1.0% in the plane and −0.1% along its normal", "values": {"electron_barrier_eV": 1.26, "hole_barrier_eV": 0.86, "work_of_separation_J_per_m2": 1.04, "shortest_distance_across_A": 1.6, "interface_dipole_eV": 1.58}, "standard_errors": {}, "definitions": {"electron_barrier_eV": "The substrate's conduction edge less the Fermi level.", "hole_barrier_eV": "The Fermi level less the substrate's valence edge.", "work_of_separation_J_per_m2": "The energy to part the interface into two relaxed slabs, with the film still strained.", "shortest_distance_across_A": "The shortest distance between an atom of the substrate and one of the film.", "interface_dipole_eV": "How far joining raises the film's levels against the substrate's, from where a common vacuum level puts them."}, "search": ["the learned potential PET-MAD, with D3's dispersion, relaxed 32 placings, and has a work of separation of 1.03 J/m² for this one", "CdP₂ ends, before relaxing and in one cell of its face, in Cd, P at 0.3 Å, P₂ at 1.5 Å, P at 2.7 Å", "RuO₂ ends, before relaxing and in one cell of its face, in O, Ru at 0.9 Å, O at 1.7 Å, O at 2.2 Å"], "other_endings": [], "bonding": "shortest distance across 1.60 Å (O–P, the film's atom first); contacts within 1.17 times their covalent radii and 0.7 Å of both atoms' shortest: O–P 1.2 per nm² at 1.60 Å, O–Cd 3.6 per nm² at 2.13–2.30 Å, Ru–P 2.4 per nm² at 2.48–2.57 Å, Ru–Cd 1.2 per nm² at 2.84 Å", "structure": {"cell_A": [[0.0, 5.402, 0.0], [-15.51, 0.0, 0.0], [0.0, 0.0, 46.08]], "symbols": "Cd P P P P Cd Cd P P P P Cd Cd P P P P Cd Cd P P P P Cd Cd P P P P Cd Cd P P P P Cd Cd P P P P Cd Cd P P P P Cd Cd P P P P Cd Cd P P P P Cd Cd P P P P Cd Cd P P P P Cd O Ru O O Ru O O Ru O O Ru O O Ru O O Ru O O Ru O O Ru O O Ru O O Ru O O Ru O O Ru O O Ru O O Ru O O Ru O O Ru O O Ru O O Ru O O Ru O O Ru O O Ru O O Ru O O Ru O O Ru O O Ru O O Ru O O Ru O O Ru O O Ru O O Ru O O Ru O O Ru O O Ru O O Ru O O Ru O O Ru O", "substrate_atoms": 72, "positions_from_the_learned_potential_A": [[-7.55, 0.64, 7.34], [-5.82, 2.5, 7.06], [-6.93, 3.84, 8.35], [-9.63, 1.5, 8.5], [-8.55, 3.02, 9.61], [-10.33, 4.85, 9.95], [-7.75, 2.16, 11.84], [-5.96, 0.32, 12.18], [-6.98, 4.18, 13.3], [-9.57, 1.23, 13.42], [-8.55, 5.08, 14.55], [-10.34, 3.24, 14.88], [-7.75, 0.54, 16.8], [-5.96, 2.38, 17.13], [-6.98, 3.93, 18.26], [-9.57, 1.48, 18.38], [-8.55, 3.02, 19.51], [-10.34, 4.86, 19.84], [-7.71, 2.13, 21.73], [-5.96, 0.28, 22.07], [-7.03, 4.16, 23.17], [-9.44, 1.16, 23.36], [-8.73, 4.77, 24.46], [-10.64, 2.95, 24.77], [-2.38, 0.64, 7.34], [-0.65, 2.5, 7.06], [-1.76, 3.84, 8.35], [-4.46, 1.5, 8.5], [-3.38, 3.02, 9.61], [-5.16, 4.85, 9.95], [-2.58, 2.16, 11.84], [-0.79, 0.32, 12.18], [-1.81, 4.18, 13.3], [-4.4, 1.23, 13.42], [-3.38, 5.08, 14.55], [-5.17, 3.24, 14.88], [-2.58, 0.54, 16.8], [-0.79, 2.38, 17.13], [-1.81, 3.93, 18.26], [-4.4, 1.48, 18.38], [-3.38, 3.02, 19.51], [-5.17, 4.86, 19.84], [-2.57, 2.11, 21.68], [-0.75, 0.38, 22.02], [-1.8, 4.18, 23.01], [-4.26, 1.01, 23.27], [-3.27, 4.86, 24.43], [-5.02, 3.11, 24.3], [-12.72, 0.64, 7.34], [-10.99, 2.5, 7.06], [-12.1, 3.84, 8.35], [-14.8, 1.5, 8.5], [-13.72, 3.02, 9.61], [-15.5, 4.85, 9.95], [-12.92, 2.16, 11.84], [-11.13, 0.32, 12.18], [-12.15, 4.18, 13.3], [-14.74, 1.23, 13.42], [-13.72, 5.08, 14.55], [-15.51, 3.24, 14.88], [-12.92, 0.54, 16.8], [-11.13, 2.38, 17.13], [-12.15, 3.93, 18.26], [-14.74, 1.48, 18.38], [-13.72, 3.02, 19.51], [-15.51, 4.86, 19.84], [-12.8, 2.29, 21.77], [-11.08, 0.34, 22.16], [-12.26, 4.4, 23.41], [-14.68, 1.35, 23.21], [-13.75, 0.1, 24.68], [-15.31, 3.51, 24.31], [-1.01, 2.03, 39.02], [-0.05, 0.66, 38.12], [-1.9, 0.78, 37.27], [-14.81, 1.7, 36.74], [-0.1, 3.3, 35.88], [-0.9, 4.9, 35.02], [-0.9, 2.2, 34.49], [-0.1, 0.6, 33.64], [-1.88, 0.8, 32.77], [-14.8, 1.7, 32.27], [-0.09, 3.3, 31.41], [-0.89, 4.9, 30.58], [-0.89, 2.2, 30.02], [-0.12, 0.58, 29.19], [-1.91, 0.76, 28.35], [-14.87, 1.6, 27.75], [-0.11, 3.32, 27.11], [-0.88, 4.79, 26.1], [-13.94, 0.23, 39.02], [-12.98, 4.26, 38.12], [-14.83, 4.38, 37.27], [-12.23, 5.3, 36.74], [-13.02, 1.5, 35.88], [-13.82, 3.1, 35.02], [-13.82, 0.4, 34.49], [-13.02, 4.2, 33.64], [-14.8, 4.4, 32.77], [-12.22, 5.3, 32.27], [-13.01, 1.49, 31.39], [-13.81, 3.09, 30.54], [-13.8, 0.38, 30.01], [-13.0, 4.16, 29.13], [-14.81, 4.38, 28.37], [-12.23, 5.22, 27.66], [-13.09, 1.41, 26.79], [-13.98, 2.99, 26.07], [-8.77, 2.03, 39.02], [-7.81, 0.66, 38.12], [-9.66, 0.78, 37.27], [-7.06, 1.7, 36.74], [-7.85, 3.3, 35.88], [-8.65, 4.9, 35.02], [-8.65, 2.2, 34.49], [-7.85, 0.6, 33.64], [-9.63, 0.8, 32.77], [-7.05, 1.7, 32.27], [-7.86, 3.3, 31.41], [-8.66, 4.9, 30.56], [-8.68, 2.22, 30.02], [-7.87, 0.61, 29.19], [-9.62, 0.8, 28.3], [-7.08, 1.71, 27.83], [-7.77, 3.33, 27.02], [-8.39, 5.19, 25.96], [-11.35, 3.84, 39.02], [-10.39, 2.46, 38.12], [-12.24, 2.58, 37.27], [-9.64, 3.5, 36.74], [-10.44, 5.1, 35.88], [-11.24, 1.3, 35.02], [-11.24, 4.0, 34.49], [-10.44, 2.4, 33.64], [-12.22, 2.6, 32.77], [-9.63, 3.5, 32.27], [-10.44, 5.1, 31.4], [-11.24, 1.29, 30.53], [-11.23, 3.99, 29.99], [-10.47, 2.39, 29.11], [-12.28, 2.53, 28.24], [-9.65, 3.51, 27.68], [-10.43, 5.21, 26.94], [-11.28, 1.3, 26.0], [-6.18, 0.23, 39.02], [-5.22, 4.26, 38.12], [-7.07, 4.38, 37.27], [-4.47, 5.3, 36.74], [-5.27, 1.5, 35.88], [-6.07, 3.1, 35.02], [-6.07, 0.4, 34.49], [-5.27, 4.2, 33.64], [-7.05, 4.4, 32.77], [-4.46, 5.3, 32.27], [-5.26, 1.51, 31.42], [-6.07, 3.11, 30.57], [-6.06, 0.42, 30.04], [-5.26, 4.21, 29.2], [-7.05, 4.44, 28.33], [-4.47, 5.23, 27.73], [-5.2, 1.53, 27.1], [-6.11, 2.93, 26.12], [-3.6, 3.84, 39.02], [-2.64, 2.46, 38.12], [-4.49, 2.58, 37.27], [-1.89, 3.5, 36.74], [-2.68, 5.1, 35.88], [-3.48, 1.3, 35.02], [-3.48, 4.0, 34.49], [-2.68, 2.4, 33.64], [-4.46, 2.6, 32.77], [-1.88, 3.5, 32.27], [-2.68, 5.1, 31.42], [-3.47, 1.3, 30.58], [-3.47, 4.0, 30.04], [-2.68, 2.39, 29.18], [-4.49, 2.58, 28.43], [-1.97, 3.48, 27.73], [-2.66, 5.19, 26.78], [-3.51, 1.45, 26.21]], "relaxed_positions_A": [[-7.55, 0.64, 7.34], [-5.82, 2.5, 7.06], [-6.93, 3.84, 8.35], [-9.63, 1.5, 8.5], [-8.55, 3.02, 9.61], [-10.33, 4.85, 9.95], [-7.75, 2.16, 11.84], [-5.96, 0.32, 12.18], [-6.98, 4.18, 13.3], [-9.57, 1.23, 13.42], [-8.55, 5.08, 14.55], [-10.34, 3.24, 14.88], [-7.75, 0.54, 16.8], [-5.96, 2.38, 17.13], [-6.98, 3.93, 18.26], [-9.57, 1.48, 18.38], [-8.55, 3.02, 19.51], [-10.34, 4.86, 19.84], [-7.75, 2.12, 21.75], [-5.97, 0.28, 22.08], [-7.06, 4.17, 23.19], [-9.49, 1.15, 23.37], [-8.74, 4.79, 24.5], [-10.61, 2.97, 24.85], [-2.38, 0.64, 7.34], [-0.65, 2.5, 7.06], [-1.76, 3.84, 8.35], [-4.46, 1.5, 8.5], [-3.38, 3.02, 9.61], [-5.16, 4.85, 9.95], [-2.58, 2.16, 11.84], [-0.79, 0.32, 12.18], [-1.81, 4.18, 13.3], [-4.4, 1.23, 13.42], [-3.38, 5.08, 14.55], [-5.17, 3.24, 14.88], [-2.58, 0.54, 16.8], [-0.79, 2.38, 17.13], [-1.81, 3.93, 18.26], [-4.4, 1.48, 18.38], [-3.38, 3.02, 19.51], [-5.17, 4.86, 19.84], [-2.59, 2.06, 21.68], [-0.76, 0.36, 22.04], [-1.85, 4.16, 23.01], [-4.3, 1.03, 23.29], [-3.29, 4.87, 24.45], [-5.05, 3.12, 24.34], [-12.72, 0.64, 7.34], [-10.99, 2.5, 7.06], [-12.1, 3.84, 8.35], [-14.8, 1.5, 8.5], [-13.72, 3.02, 9.61], [-15.5, 4.85, 9.95], [-12.92, 2.16, 11.84], [-11.13, 0.32, 12.18], [-12.15, 4.18, 13.3], [-14.74, 1.23, 13.42], [-13.72, 5.08, 14.55], [-15.51, 3.24, 14.88], [-12.92, 0.54, 16.8], [-11.13, 2.38, 17.13], [-12.15, 3.93, 18.26], [-14.74, 1.48, 18.38], [-13.72, 3.02, 19.51], [-15.51, 4.86, 19.84], [-12.83, 2.26, 21.79], [-11.11, 0.29, 22.17], [-12.28, 4.37, 23.46], [-14.72, 1.35, 23.25], [-13.74, 0.12, 24.72], [-15.33, 3.53, 24.32], [-1.02, 2.05, 39.06], [-0.06, 0.67, 38.15], [-1.91, 0.79, 37.31], [-14.82, 1.71, 36.77], [-0.1, 3.31, 35.91], [-0.9, 4.91, 35.05], [-0.9, 2.21, 34.53], [-0.1, 0.62, 33.67], [-1.88, 0.81, 32.8], [-14.81, 1.71, 32.3], [-0.09, 3.32, 31.45], [-0.89, 4.92, 30.61], [-0.89, 2.23, 30.05], [-0.13, 0.6, 29.22], [-1.93, 0.76, 28.4], [-14.89, 1.61, 27.77], [-0.11, 3.37, 27.14], [-0.92, 4.8, 26.13], [-13.94, 0.25, 39.06], [-12.98, 4.28, 38.15], [-14.83, 4.39, 37.31], [-12.23, 5.31, 36.77], [-13.03, 1.51, 35.91], [-13.83, 3.11, 35.05], [-13.83, 0.41, 34.53], [-13.03, 4.22, 33.67], [-14.81, 4.42, 32.8], [-12.22, 5.32, 32.3], [-13.02, 1.51, 31.43], [-13.81, 3.12, 30.58], [-13.8, 0.41, 30.05], [-13.0, 4.18, 29.18], [-14.81, 4.4, 28.43], [-12.27, 5.23, 27.72], [-13.11, 1.43, 26.84], [-13.99, 2.98, 26.11], [-8.77, 2.05, 39.06], [-7.81, 0.67, 38.15], [-9.66, 0.79, 37.31], [-7.06, 1.71, 36.77], [-7.86, 3.31, 35.91], [-8.66, 4.91, 35.05], [-8.66, 2.21, 34.53], [-7.86, 0.62, 33.67], [-9.64, 0.81, 32.8], [-7.05, 1.71, 32.3], [-7.86, 3.31, 31.44], [-8.65, 4.91, 30.58], [-8.68, 2.23, 30.05], [-7.87, 0.61, 29.21], [-9.64, 0.8, 28.37], [-7.07, 1.71, 27.86], [-7.78, 3.35, 27.03], [-8.4, 5.23, 25.99], [-11.36, 3.85, 39.06], [-10.4, 2.48, 38.15], [-12.25, 2.59, 37.31], [-9.65, 3.51, 36.77], [-10.44, 5.11, 35.91], [-11.24, 1.31, 35.05], [-11.24, 4.02, 34.53], [-10.44, 2.42, 33.67], [-12.22, 2.61, 32.8], [-9.64, 3.52, 32.3], [-10.44, 5.12, 31.43], [-11.23, 1.32, 30.57], [-11.22, 4.02, 30.02], [-10.48, 2.4, 29.15], [-12.28, 2.54, 28.31], [-9.66, 3.5, 27.69], [-10.44, 5.23, 26.98], [-11.3, 1.32, 26.07], [-6.19, 0.25, 39.06], [-5.23, 4.28, 38.15], [-7.08, 4.39, 37.31], [-4.48, 5.31, 36.77], [-5.27, 1.51, 35.91], [-6.07, 3.11, 35.05], [-6.07, 0.41, 34.53], [-5.27, 4.22, 33.67], [-7.05, 4.42, 32.8], [-4.47, 5.32, 32.3], [-5.26, 1.52, 31.45], [-6.07, 3.13, 30.61], [-6.07, 0.44, 30.07], [-5.28, 4.22, 29.24], [-7.06, 4.43, 28.38], [-4.49, 5.21, 27.75], [-5.2, 1.56, 27.16], [-6.08, 3.0, 26.2], [-3.6, 3.85, 39.06], [-2.64, 2.48, 38.15], [-4.49, 2.59, 37.31], [-1.89, 3.51, 36.77], [-2.69, 5.11, 35.91], [-3.48, 1.31, 35.05], [-3.49, 4.02, 34.53], [-2.69, 2.42, 33.67], [-4.47, 2.61, 32.8], [-1.88, 3.52, 32.3], [-2.68, 5.12, 31.45], [-3.47, 1.32, 30.61], [-3.48, 4.03, 30.08], [-2.68, 2.4, 29.22], [-4.49, 2.59, 28.48], [-1.99, 3.47, 27.76], [-2.69, 5.19, 26.84], [-3.56, 1.44, 26.2]], "largest_force_eV_per_A": 0.051}, "run_times": ["structure search with the learned potential PET-MAD and D3 (180 atoms): 425 s on 16 vCPUs (AMD EPYC).", "r²SCAN+rVV10 potentials and edges of a bulk crystal in our DFT code (12 atoms): 7 s on 16 vCPUs (AMD EPYC).", "HSE06 band edges of a bulk crystal in our DFT code (12 atoms): 13 s on 16 vCPUs (AMD EPYC).", "r²SCAN+rVV10 relaxation of a slab in our DFT code, 3 runs (72 to 180 atoms): 104 to 904 s each on 16 vCPUs (AMD EPYC).", "r²SCAN+rVV10 single point of a slab in our DFT code, 3 runs (72 to 180 atoms): 59 to 263 s each on 16 vCPUs (AMD EPYC, Intel Xeon)."]}